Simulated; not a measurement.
{"series": "Wet etching by HO₂⁻, keeping its O–O bond, with 3 further water molecules: Si–OSiH₃, with F or OSiH₃ on the centre", "what_changes": "the number of OSiH₃ groups on the centre", "about": "These values are gathered from the members' own records, and the series may have further members that aren't given here. A pair of members is compared in the methods that have both. The methods disagree on it if two put it in opposite orders, each by more than any stated margin, and it's otherwise too close to tell if one is within that margin. Signs are counted likewise. A percentage is null where the mean size is within the margin. Agreement between methods doesn't show that they're right.", "quantities": [{"quantity": "the free-energy barrier at 25 °C, in kJ/mol, as the largest rise from the separate reactants, their complex or an intermediate", "methods_and_checks": ["Each cluster is a free molecule, whose name gives the bond that breaks after a dash, or as atoms 1 and 2 of its SMILES, and one step's rate isn't a film's etch rate. The functionals' values are def2-TZVPD single points by PySCF 2.15.1, in SMD water unless another continuum is named, on B3LYP-D4's structures, which a learned potential proposed, and with B3LYP-D4's vibrations. Any CCSD(T) is Psi4 1.11's DLPNO, with MP2's correction to the basis limit and ωB97M-V's solvation. The separate reactants are the cluster alone, and the etchant with its waters, each at 1 mol/L but for water, which is pure. Every method's barrier is along the path whose top is the lowest found by ωB97M-V, though it may start from a minimum beside that path, and every method's highest free energy is on that same path, which needn't be the lowest by the other methods. These calculations missed their check against measurements. ωB97M-V's barriers are 13 kJ/mol (17%) off on average for molecules in water, and order 49 of 53 clearly different pairs rightly, but its differences are about as far off as the measured ones are large. Against films' etch rates it's 27 kJ/mol (30%) off for Si, Ge and their compounds, and 44 (54%) too low for metals' oxides. It orders only 24 of 35 clear pairs of films rightly, and wrongly makes nitride faster than silica in dilute HF, and Ge slower than Si in H₂O₂."], "members": [{"member": "SiF₃–OSiH₃", "note": "Associative. Its record lists a doubt.", "ωB97M-V": 61.5, "PBE0-D3(BJ)": 59.7, "r²SCAN-D4": 47.0, "LC-ωPBE-D3(BJ)": 56.7, "CCSD(T)": 74.0, "ωB97M-V in C-PCM": 66.9}, {"member": "Si(OSiH₃)₂F–OSiH₃", "note": "Associative. Its record lists a doubt.", "ωB97M-V": 67.6, "PBE0-D3(BJ)": 62.9, "r²SCAN-D4": 61.7, "LC-ωPBE-D3(BJ)": 67.8, "ωB97M-V in C-PCM": 65.2}, {"member": "Si(OSiH₃)₃–OSiH₃", "note": "Associative.", "ωB97M-V": 69.9, "PBE0-D3(BJ)": 72.8, "r²SCAN-D4": 64.2, "LC-ωPBE-D3(BJ)": 77.7, "ωB97M-V in C-PCM": 64.8}], "agreement": {"margin": 4.0, "all methods": {"on_each_member's_sign": {"agree": 3, "disagree": 0}, "on_each_pair's_order": {"agree": 0, "disagree": 0, "too_close_to_tell": 3}}, "PBE0-D3(BJ) against ωB97M-V": {"on_each_member's_sign": {"agree": 3, "disagree": 0}, "on_each_pair's_order": {"agree": 1, "disagree": 0, "too_close_to_tell": 2}, "mean_difference": -1.2, "mean_absolute_difference_as_percent_of_the_mean_size": 4.7, "mean_absolute_difference_in_changes_between_members_as_percent_of_their_mean_size": 90.5}, "r²SCAN-D4 against ωB97M-V": {"on_each_member's_sign": {"agree": 3, "disagree": 0}, "on_each_pair's_order": {"agree": 2, "disagree": 0, "too_close_to_tell": 1}, "mean_difference": -8.7, "mean_absolute_difference_as_percent_of_the_mean_size": 13.1, "mean_absolute_difference_in_changes_between_members_as_percent_of_their_mean_size": 104.8}, "LC-ωPBE-D3(BJ) against ωB97M-V": {"on_each_member's_sign": {"agree": 3, "disagree": 0}, "on_each_pair's_order": {"agree": 2, "disagree": 0, "too_close_to_tell": 1}, "mean_difference": 1.07, "mean_absolute_difference_as_percent_of_the_mean_size": 6.4, "mean_absolute_difference_in_changes_between_members_as_percent_of_their_mean_size": 150.0}, "ωB97M-V in C-PCM against ωB97M-V": {"on_each_member's_sign": {"agree": 3, "disagree": 0}, "on_each_pair's_order": {"agree": 0, "disagree": 0, "too_close_to_tell": 3}, "mean_difference": -0.7, "mean_absolute_difference_as_percent_of_the_mean_size": 6.5, "mean_absolute_difference_in_changes_between_members_as_percent_of_their_mean_size": 125.0}}}, {"quantity": "the path's highest free energy above the separate reactants at 25 °C, in kJ/mol", "methods_and_checks": ["Each cluster is a free molecule, whose name gives the bond that breaks after a dash, or as atoms 1 and 2 of its SMILES, and one step's rate isn't a film's etch rate. The functionals' values are def2-TZVPD single points by PySCF 2.15.1, in SMD water unless another continuum is named, on B3LYP-D4's structures, which a learned potential proposed, and with B3LYP-D4's vibrations. Any CCSD(T) is Psi4 1.11's DLPNO, with MP2's correction to the basis limit and ωB97M-V's solvation. The separate reactants are the cluster alone, and the etchant with its waters, each at 1 mol/L but for water, which is pure. Every method's barrier is along the path whose top is the lowest found by ωB97M-V, though it may start from a minimum beside that path, and every method's highest free energy is on that same path, which needn't be the lowest by the other methods. These calculations missed their check against measurements. ωB97M-V's barriers are 13 kJ/mol (17%) off on average for molecules in water, and order 49 of 53 clearly different pairs rightly, but its differences are about as far off as the measured ones are large. Against films' etch rates it's 27 kJ/mol (30%) off for Si, Ge and their compounds, and 44 (54%) too low for metals' oxides. It orders only 24 of 35 clear pairs of films rightly, and wrongly makes nitride faster than silica in dilute HF, and Ge slower than Si in H₂O₂."], "members": [{"member": "SiF₃–OSiH₃", "ωB97M-V": 29.8, "PBE0-D3(BJ)": 34.1, "r²SCAN-D4": 27.0, "LC-ωPBE-D3(BJ)": 34.1, "CCSD(T)": 33.1, "ωB97M-V in C-PCM": 33.8}, {"member": "Si(OSiH₃)₂F–OSiH₃", "ωB97M-V": 61.4, "PBE0-D3(BJ)": 62.9, "r²SCAN-D4": 55.5, "LC-ωPBE-D3(BJ)": 67.8, "ωB97M-V in C-PCM": 57.2}, {"member": "Si(OSiH₃)₃–OSiH₃", "ωB97M-V": 69.9, "PBE0-D3(BJ)": 72.8, "r²SCAN-D4": 64.2, "LC-ωPBE-D3(BJ)": 77.7, "ωB97M-V in C-PCM": 64.8}], "agreement": {"margin": 4.0, "all methods": {"on_each_member's_sign": {"agree": 3, "disagree": 0}, "on_each_pair's_order": {"agree": 3, "disagree": 0}}, "PBE0-D3(BJ) against ωB97M-V": {"on_each_member's_sign": {"agree": 3, "disagree": 0}, "on_each_pair's_order": {"agree": 3, "disagree": 0}, "mean_difference": 2.9, "mean_absolute_difference_as_percent_of_the_mean_size": 5.4, "mean_absolute_difference_in_changes_between_members_as_percent_of_their_mean_size": 7.0}, "r²SCAN-D4 against ωB97M-V": {"on_each_member's_sign": {"agree": 3, "disagree": 0}, "on_each_pair's_order": {"agree": 3, "disagree": 0}, "mean_difference": -4.8, "mean_absolute_difference_as_percent_of_the_mean_size": 8.9, "mean_absolute_difference_in_changes_between_members_as_percent_of_their_mean_size": 7.7}, "LC-ωPBE-D3(BJ) against ωB97M-V": {"on_each_member's_sign": {"agree": 3, "disagree": 0}, "on_each_pair's_order": {"agree": 3, "disagree": 0}, "mean_difference": 6.17, "mean_absolute_difference_as_percent_of_the_mean_size": 11.5, "mean_absolute_difference_in_changes_between_members_as_percent_of_their_mean_size": 8.7}, "ωB97M-V in C-PCM against ωB97M-V": {"on_each_member's_sign": {"agree": 3, "disagree": 0}, "on_each_pair's_order": {"agree": 3, "disagree": 0}, "mean_difference": -1.77, "mean_absolute_difference_as_percent_of_the_mean_size": 8.3, "mean_absolute_difference_in_changes_between_members_as_percent_of_their_mean_size": 22.7}}}]}